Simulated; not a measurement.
{"formula": "V3Ru5", "space_group": "Pbam", "property": "orbital make-up of the electronic states", "method": {"name": "r²SCAN, with Löwdin's projections of the states", "program": "our DFT code", "known_error": "In our tests on 61 crystals, our DFT code and VASP agreed within 0.05 eV on a centre and 1 point on a share nine times in ten, but another choice of orbitals often changes a share by 10 to 60% of itself, and typically moves a centre by 0.1 eV, or by 0.3 for an early metal's d and 0.7 for a metal's p."}, "notes": ["Our DFT code projects the states on free atoms' orbitals, made orthogonal by Löwdin's method, and our own script averages over energy, so counts and shares are approximate.", "A shell's centre is the mean energy of the middle 80% of its filled states, over all its element's atoms, and its marks are the means around their 10% and 90% points. Its count includes its share of the bonds, so a formally empty shell has one too.", "Energies are from the Fermi level, and states are counted down to −12 eV, or −17 for V 3d. A shell may have gaps between its marks, so its centre is a mean and needn't be a level. Weight in a distant band can pull a mark far out, and the centre too.", "Densities of states are of both spins, and are converged to about 5%, except beside narrow peaks and in dips. Those at the Fermi level are averaged over about 0.1 eV, so beside a steep edge they take in its tail.", "The rest of the states lies in shells that aren't named, such as most elements' outer s, or in no orbital, as between the atoms. Most metals' empty p shells aren't projected on, so their neighbours' counts and shares take in part of that weight."], "values": {"filled_shells": {"V 3d": {"electrons_per_atom": 3.8, "centre_eV": -2.67, "lower_mark_eV": -4.9, "upper_mark_eV": -0.7}, "Ru 4d": {"electrons_per_atom": 7.3, "centre_eV": -3.09, "lower_mark_eV": -5.1, "upper_mark_eV": -1.0}}, "states_at_the_fermi_level_per_eV_per_atom": 0.37, "mean_states_per_eV_per_atom_in_ranges_from_the_fermi_level": {"−1.5 to 0 eV": 0.89, "−0.3 to 0 eV": 0.5, "0 to 0.3 eV": 0.4, "0 to 1.5 eV": 1.27}, "shares_at_the_fermi_level_percent": {"Ru 4d": 56, "V 3d": 32, "the rest": 12}, "states_at_the_fermi_level_per_eV_per_atom_of_its_element": {"V 3d": 0.31, "Ru 4d": 0.33}}, "structure": {"cell": {"a": 5.202, "b": 10.064, "c": 4.111}, "sites": [["V", "2a", 0, 0, 0], ["V", "4h", 0.1477, 0.359, 0.5], ["Ru", "2c", 0, 0.5, 0], ["Ru", "4g", 0.1346, 0.7699, 0], ["Ru", "4h", 0.1746, 0.109, 0.5]], "relaxed_in": "r²SCAN", "starting_structure": "a guess, made by putting other elements into another crystal's structure, and relaxing or resizing it with learned potentials"}, "ground_state": {"method": "r²SCAN", "program": "our DFT code", "energy_above_hull_meV_per_atom": 0, "magnetic_order": "none"}, "notes_on_the_results": {"notes": ["Within 1.5 eV of the Fermi level the density of states, per eV and atom and averaged over about 0.1 eV, is highest (1.96) at +1.30 eV. Within 1.5 eV of the Fermi level it is lowest (0.36) at +0.10 eV."]}, "run_times": {"this_property": ["Our DFT code, r²SCAN single point with density of states (16 atoms, 252 k-points, 1,456-point k-mesh for the density of states): 38 s on 16 vCPUs (AMD EPYC)."]}}